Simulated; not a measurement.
{"property": "hyperfine couplings of a paramagnetic defect, as ESR and ENDOR would see them", "host": "germanium", "formula": "Ge", "defect": "Ti on a site of Ge", "symbol": "Ti_Ge", "charge": -1, "spin_S": "1/2", "method": "HSE06 in the plane-wave PAW program VASP 6.6.1 (a patched build), in a supercell at a fixed spin. The starting structure and the spin came from an earlier search over sites, shapes and spins, in r²SCAN and HSE06 in our DFT code.", "no_result": "Its calculation didn't finish. So it has no couplings here, which says nothing of the real defect's.", "run_times": ["an HSE06 relaxation and hyperfine couplings in VASP, with no result as it passed its time limit: 60,004 s on 32 vCPUs (Intel Xeon)."]}